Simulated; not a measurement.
{"formula": "TiPdSb", "space_group": "P-62m", "property": "plasma frequency and Fermi velocity", "method": {"name": "r²SCAN", "program": "The DFT code and BoltzTraP2 26.3.1", "known_error": "In our tests on 28 metals, its plasma frequencies missed the measured ones by 13% in the median and were mostly too high, most of all in the magnets Fe and FeSn, at 1.7 and 2.6 times the measured."}, "notes": ["BoltzTraP2 interpolated the bands from 144 irreducible k-points. The sums over the Fermi surface are at 300 K, without spin–orbit coupling. The plasma frequency is Drude's, unscreened. All electrons are taken to have one mean free path λ, which isn't calculated. Correlations that make electrons heavier are left out.", "These are the figures of the magnetic order that is given, and can change much with that order.", "The remaining notes are on the crystal's structure and ground state.", "r²SCAN can give a metal moments that are too large, or that the real one lacks, and can choose the wrong order."], "caution": "Some of these results are doubtful; see the notes after them.", "structure": {"cell": {"a": 6.813, "c": 4.136}, "sites": [["Ti", "3f", 0.4217, 0, 0], ["Pd", "3g", 0.7485, 0, 0.5], ["Sb", "1a", 0, 0, 0], ["Sb", "2d", "1/3", "2/3", 0.5]], "relaxed_in": "r²SCAN", "starting_structure": "a guess, made by putting other elements into a known structure and scaling its cell"}, "values": {"plasma_frequency_eV": 0.87, "rms_fermi_velocity_1e5_m_per_s": 2.02, "resistivity_times_mean_free_path_1e-16_ohm_m2": 151, "lowest_plasma_frequency_eV": 0.86, "highest_plasma_frequency_eV": 0.9, "resistivity_times_mean_free_path_along_best_axis_1e-16_ohm_m2": 142, "resistivity_times_mean_free_path_along_worst_axis_1e-16_ohm_m2": 155}, "ground_state": {"method": "r²SCAN", "program": "dft", "energy_above_hull_meV_per_atom": 65, "magnetic_order": "antiferromagnetic"}, "notes_on_the_results": {"notes": ["The plasma frequency is 0.86 eV in the ab plane and 0.90 along c, with a root mean square of 0.87. On their own k-mesh, these sums have 0.13 states per eV and atom at the Fermi level.", "The resistivity times λ is 155 × 10⁻¹⁶ Ω m² in the ab plane and 142 along c, with a harmonic mean of 151.", "In this method it has few carriers, whose number rests on a slight overlap of the bands, so these figures are only rough.", "The remaining notes are on the crystal's structure and ground state.", "The ground state's bands, in r²SCAN, touch or overlap only slightly, and that functional can close a real gap."]}, "run_times": {"this_property": ["r²SCAN single point with band energies, 5 runs (18 atoms, 384 k-points, spin-polarised): from 47 s (bands at 32 k-points) to 3.5 min (bands at 320 k-points) on 16 vCPUs (AMD EPYC), summing to 10 min.", "BoltzTraP2, band interpolation and Boltzmann transport, 3 runs (18 atoms, 14 bands): from 4 s (32 irreducible k-points) to 4 s (144 irreducible k-points) on 4 vCPUs (Intel Xeon), summing to 12 s.", "Together these used 2.7 vCPU-hours."]}}